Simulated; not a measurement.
{"film": "amorphous In–Ga–Zn oxide (In:Ga:Zn = 4:1:1)", "defect": "an oxygen vacancy", "series": "Oxygen vacancies in amorphous In–Ga–Zn oxide (In:Ga:Zn = 4:1:1), from site to site", "method": "Plane-wave PAW DFT in our DFT code, at the one k-point (¼, ¼, ¼) and at the film's own fixed lattice. r²SCAN found the structures, with the middle of a smooth cutoff at 330 eV in the searches and then at 540 eV. HSE06, DD-PBE0 and HISS are single points at those structures, at 510 eV. DD-PBE0 has 1/ε∞ = 0.257 of exact exchange, by the film's calculated ε∞, and HISS is a double range-separated hybrid. An even number of electrons was relaxed without spin, and then tested for a lower magnetic state in r²SCAN, but in the hybrids only at saddles with a narrow gap. \"HSE06, relaxed\" is no single point, but has each structure converged again in HSE06. At each charge DFT relaxed starting structures about the site, and for a full shell that stayed there a learned potential proposed more. The lowest form at the site was taken, which needn't be the lowest in the cell. Where hops were searched, it then settled, step by step, into any lower minimum that it reaches with its electrons kept, either over less than 0.2 eV or, if that minimum is no hop away, by a way no higher than its lowest hop. Values are for the settled form unless they say otherwise. A vacancy lies at that O site of the perfect film which is left over when all O are matched to those by the least movement, so it can move while trapped electrons stay on some of the same metals. An ionised one often settles at another site, and its main level then includes that move. Annealing, which wasn't done, would let an ionised one find lower sites and the glass close up further about it, and so raise its levels. A hop moves an O or H by over 1.5 Å to another site, or changes what an H is bonded to. It keeps any trapped electrons at every minimum and saddle on its way, and in r²SCAN has a barrier back of at least 0.15 eV. Its barrier is r²SCAN's highest saddle over the start, with no zero-point energy or correction for images. Where it has several, those within 0.1 eV of that one were tested too, and some lower ones, as where its prefactor is large. Its rate adds the waiting time over any of them that lengthens the wait by a quarter or more in some method. An untested one may still be the slowest. A rate is along that one way, and counts no time in any minimum but the start. A hop's end may fall further. A single hop may be undone, so these aren't the activation energies of diffusion. Climbing-image nudged elastic bands (NEBs) ran towards the likeliest neighbouring minima. A saddle was sought at each hump, and any that converged was relaxed down both sides, until saddles, or NEBs with no hump, joined the two ends, or a few rounds had run. The lowest hops found are given, with each sort of end in turn. Rates are from harmonic transition-state theory with quantum modes and no thermal expansion, times Skodje and Truhlar's tunnelling factor for a parabolic barrier. A prefactor is one saddle's rate divided by exp(−barrier/kT), so it includes the zero-point energy, which the barrier leaves out. Every method's rate has r²SCAN's prefactor, in which any other mode within 15 cm⁻¹ of zero counts as 15. The modes are the whole cell's, at the lower cutoff. Structures and charges are r²SCAN's. In, Ga and Zn count as bonded to O within 2.65, 2.35 and 2.5 Å, and to H within 2.45, 2.2 and 2.25. A bond to O is broken or made if it passes that by 0.15 Å on both sides. Coordinates are in Å from the O, the vacant site, the H or the middle of two H.", "film's_making": "The film is modelled by 7 cubic, periodic and stoichiometric cells of 174 atoms, with no surface and no hydrogen of their own. A learned potential cooled each from a melt, at 10 K/ps from 1,900 to 700 K, at no pressure. 1 more of this film's cells was dropped for beginning to crystallise. r²SCAN relaxed the cells to zero pressure, though a cube keeps a shear stress of about 1 GPa, and aged them: it put a vacancy (neutral, and +2) or a proton at each O, or a hydride beside each metal atom, relaxed, undid that and relaxed again, and kept any form that was over 0.04 eV lower with no O–O or metal–metal bond. A wider search can still find lower ones. A sputtered or ALD film isn't made so, and its structure may differ.", "known_errors": "At 34 sites r²SCAN's search was repeated with twice the effort and another seed. Of their 50 lowest barriers, 37 stayed within 0.05 eV. The rest moved by a median of 24%, and three several-fold, mostly as the defect began in another form. At the full cutoff and with opposite finite differences, 12 hops' r²SCAN prefactors moved by 0.08 of a decade (root mean square; 20%), but the harmonic approximation itself wasn't tested. Converged again in cells eight times as large, in r²SCAN at the lower cutoff, 61 barriers moved by 0.10 eV (root mean square; 12% of their mean), and most where the defect rearranges the film widely. Nine more had saddles whose filled level lay over r²SCAN's conduction edge or within 0.3 eV of it, and at least four of those ionised. Even with their electrons kept at the defect, the nine fell by 25% on average (17% in HSE06 at those structures), and two by over 75%. At the same structures, 31 r²SCAN barriers differed in VASP by 0.05 eV (root mean square; 6%). Against the RPA at the same structures, 36 barriers of defects with H were on average 12% lower in r²SCAN, and 7 to 8% in HSE06 and DD-PBE0, while HISS's scattered by 12%. For 24 of bare vacancies, the root mean square difference was 5% in HSE06 and DD-PBE0, 10% in r²SCAN and 14% in HISS. ", "lab_check": "We found no measured barrier or rate that is known to be this defect's, so these values are unchecked. Models of films' anneals and transistors' drift that were built on like calculations have missed their tests against measurements.", "cell": {"atoms": "In48 Ga12 Zn12 O102", "side_Å": 13.24, "film's_density_g/cm³": 6.37}, "site": "cell 7, site 130 (In4), an O that was chosen at random, apart from its cell's others, but its defect then led to a lower form of the cell, in which it needn't be a typical one", "charges": [{"charge": "+2", "start": {"vacant_O_site_in_the_perfect_film,_which_isn't_the_chosen_one": {"its_metals_(and_how_many_O_each_has)": "In at 2.09 Å (6 O), In at 2.16 Å (5 O), In at 2.18 Å (5 O), In at 2.26 Å (7 O)", "Bader_charge_e": -1.28, "electron's_potential_energy_over_the_mean_at_O_eV": 0.18}}, "search": "18 relaxations at neighbouring places, 46 NEBs and 50 saddles", "hops": [{"hop": "the vacancy moves", "saddles_on_the_way": 1, "film's_change": {"furthest_move": "O by 2.22 Å", "move_over_0.5_Å": "3 O and 1 In", "bonds_broken": "2 In–O, 2 Ga–O and 1 Zn–O", "bonds_made": "5 In–O and 1 Ga–O"}, "saddle": {"its_unstable_mode_moves_most": "O", "moving_O's_metals": "In at 2.02 Å (4 O), In at 2.08 Å (6 O), In at 2.30 Å (6 O)", "atoms_within_3.5_Å_of_the_moving_O_xyz": "O 0.00 0.00 0.00; In -0.08 -0.38 1.98; In -0.45 -1.70 -1.12; In -0.40 2.09 -0.85; Ga 2.49 0.31 -0.08; O 1.63 1.34 -1.36; O 0.17 2.46 1.17; O -1.90 -2.20 0.49; O 0.66 -1.11 -2.80; O 2.70 -1.19 0.92; O -2.12 -0.59 -2.19; O -2.03 -0.10 2.61; O 0.50 -3.42 -0.24", "imaginary_wavenumber_cm⁻¹": 96}, "end": {"metals_about_the_emptied_site": "InGa2Zn"}, "end_over_the_start_eV": {"r²SCAN": -0.22, "HSE06": -0.18, "DD-PBE0": -0.19, "HISS": -0.29, "HSE06, relaxed": -0.18}, "barrier_eV": {"r²SCAN": 0.38, "HSE06": 0.33, "DD-PBE0": 0.33, "HISS": 0.24, "HSE06, relaxed": 0.34}, "barrier's_range_across_methods": {"eV": 0.14, "percent_of_their_mean": 43}, "zero-point_change_eV": 0.03, "rates": {"100 °C": {"prefactor_THz": 0.45, "log10_of_the_rate_per_second": {"r²SCAN": 6.6, "HSE06": 7.1, "DD-PBE0": 7.2, "HISS": 8.5, "HSE06, relaxed": 7.1}, "range_in_decades": 1.9}, "250 °C": {"prefactor_THz": 0.55, "log10_of_the_rate_per_second": {"r²SCAN": 8.1, "HSE06": 8.5, "DD-PBE0": 8.6, "HISS": 9.5, "HSE06, relaxed": 8.5}, "range_in_decades": 1.3}, "400 °C": {"prefactor_THz": 0.61, "log10_of_the_rate_per_second": {"r²SCAN": 9.0, "HSE06": 9.3, "DD-PBE0": 9.3, "HISS": 10.0, "HSE06, relaxed": 9.2}, "range_in_decades": 1.0}}}, {"hop": "the vacancy moves", "saddles_on_the_way": 1, "film's_change": {"furthest_move": "O by 2.33 Å", "move_over_0.5_Å": "2 O and 1 In", "bonds_broken": "3 In–O", "bonds_made": "2 In–O"}, "saddle": {"its_unstable_mode_moves_most": "O", "moving_O's_metals": "In at 2.00 Å (5 O), In at 2.01 Å (4 O)", "atoms_within_3.5_Å_of_the_moving_O_xyz": "O 0.00 0.00 0.00; In 1.65 0.61 -0.93; In -1.29 -0.95 -1.20; O 2.24 0.66 1.30; O -0.59 1.51 2.43; In 1.88 -1.45 1.90; O 0.59 0.46 -2.96; O -2.34 -2.01 0.19; O 0.00 -1.71 2.60; O -0.03 -2.29 -2.18; Ga 1.25 1.82 2.43; In -1.59 -0.27 2.89; O -2.46 0.44 -2.26", "imaginary_wavenumber_cm⁻¹": 83}, "end": {"metals_about_the_emptied_site": "In4"}, "end_over_the_start_eV": {"r²SCAN": 0.12, "HSE06": 0.03, "DD-PBE0": 0.02, "HISS": -0.14, "HSE06, relaxed": 0.04}, "barrier_eV": {"r²SCAN": 0.38, "HSE06": 0.31, "DD-PBE0": 0.3, "HISS": 0.21, "HSE06, relaxed": 0.31}, "barrier's_range_across_methods": {"eV": 0.16, "percent_of_their_mean": 54}, "zero-point_change_eV": 0.02, "rates": {"100 °C": {"prefactor_THz": 0.39, "log10_of_the_rate_per_second": {"r²SCAN": 6.5, "HSE06": 7.4, "DD-PBE0": 7.5, "HISS": 8.7, "HSE06, relaxed": 7.4}, "range_in_decades": 2.2}, "250 °C": {"prefactor_THz": 0.45, "log10_of_the_rate_per_second": {"r²SCAN": 8.0, "HSE06": 8.7, "DD-PBE0": 8.7, "HISS": 9.6, "HSE06, relaxed": 8.6}, "range_in_decades": 1.6}, "400 °C": {"prefactor_THz": 0.48, "log10_of_the_rate_per_second": {"r²SCAN": 8.8, "HSE06": 9.4, "DD-PBE0": 9.4, "HISS": 10.1, "HSE06, relaxed": 9.3}, "range_in_decades": 1.2}}}, {"hop": "the vacancy moves", "saddles_on_the_way": 2, "at_the_highest": "a rearrangement on the way", "film's_change": {"furthest_move": "O by 2.93 Å", "move_over_0.5_Å": "3 O, 3 In and 1 Zn", "bonds_broken": "3 In–O, 2 Ga–O and 1 Zn–O", "bonds_made": "7 In–O, 1 Ga–O and 2 Zn–O"}, "saddle": {"its_unstable_mode_moves_most": "In", "moving_O's_metals": "Ga at 1.92 Å (5 O), Zn at 1.96 Å (4 O), In at 2.14 Å (5 O)", "atoms_within_3.5_Å_of_the_moving_O_xyz": "O 0.00 0.00 0.00; Ga 1.12 -1.14 1.07; Zn 1.08 1.34 -0.94; In -1.80 1.12 0.24; O -0.47 -2.09 1.50; Zn 0.64 1.49 2.14; O 2.32 -1.30 -0.43; O -0.65 2.43 -0.99; O -1.28 0.91 2.38; O 1.82 2.26 0.63; In 1.10 -2.05 -1.91; O 1.99 0.01 2.31; O -0.11 -0.21 -3.08; O -0.80 -2.66 -1.65; O -2.68 0.81 -1.80; In -2.00 -1.11 -2.47; O 2.68 1.00 -1.98", "imaginary_wavenumber_cm⁻¹": 81}, "end": {"metals_about_the_emptied_site": "In2GaZn"}, "end_over_the_start_eV": {"r²SCAN": -0.53, "HSE06": -0.52, "DD-PBE0": -0.53, "HISS": -0.56, "HSE06, relaxed": -0.55}, "barrier_eV": {"r²SCAN": 0.38, "HSE06": 0.41, "DD-PBE0": 0.42, "HISS": 0.51, "HSE06, relaxed": 0.42}, "barrier's_range_across_methods": {"eV": 0.12, "percent_of_their_mean": 29}, "zero-point_change_eV": -0.02, "rates": {"100 °C": {"prefactor_THz": 1.1, "log10_of_the_rate_per_second": {"r²SCAN": 6.9, "HSE06": 6.5, "DD-PBE0": 6.4, "HISS": 5.2, "HSE06, relaxed": 6.4}, "range_in_decades": 1.7}, "250 °C": {"prefactor_THz": 1.0, "log10_of_the_rate_per_second": {"r²SCAN": 8.3, "HSE06": 8.0, "DD-PBE0": 8.0, "HISS": 7.1, "HSE06, relaxed": 8.0}, "range_in_decades": 1.2}, "400 °C": {"prefactor_THz": 1.0, "log10_of_the_rate_per_second": {"r²SCAN": 9.1, "HSE06": 8.9, "DD-PBE0": 8.9, "HISS": 8.2, "HSE06, relaxed": 8.9}, "range_in_decades": 0.9}}}]}, {"charge": "0", "start": {"vacant_O_site_in_the_perfect_film": {"its_metals_(and_how_many_O_each_has)": "In at 2.04 Å (5 O), In at 2.10 Å (5 O), In at 2.11 Å (5 O), In at 2.44 Å (7 O)", "Bader_charge_e": -1.29, "electron's_potential_energy_over_the_mean_at_O_eV": -0.24}, "trapped_electrons": {"of_the_highest_filled_level": "In with 4 O has 17% (and gains 0.64 e), In with 4 O has 10% (and gains 0.33 e), In with 4 O has 7% (and gains 0.24 e)", "closest_of_those_metals": "In–In at 2.97 Å, against 3.53 in the perfect film"}}, "search": "13 relaxations at neighbouring places, 11 NEBs and 13 saddles", "ionising": "It can give electrons to the conduction band. In r²SCAN the lowest such way found has its top 0.46 eV over the start. That is only an upper bound, and has no rate, since the band lies well over its true edge at this k-point. That way is lower than any hop that was found at this charge, so in r²SCAN it would probably ionise first.", "hops": [{"hop": "the vacancy moves", "saddles_on_the_way": 1, "film's_change": {"furthest_move": "O by 2.75 Å", "move_over_0.5_Å": "2 O and 1 In", "bonds_broken": "2 In–O and 1 Zn–O", "bonds_made": "3 In–O and 1 Zn–O"}, "saddle": {"its_unstable_mode_moves_most": "O", "moving_O's_metals": "In at 2.01 Å (4 O), In at 2.07 Å (6 O), In at 2.29 Å (5 O)", "atoms_within_3.5_Å_of_the_moving_O_xyz": "O 0.00 0.00 0.00; In -0.17 1.69 -1.07; In 0.36 -0.33 2.01; In -2.17 -0.72 0.06; O -0.92 -2.23 0.91; O -0.59 0.80 -2.85; O -0.43 1.66 2.53; In 0.11 -3.07 -0.67; O -2.29 -1.66 -1.79; O 1.83 2.50 -1.52", "imaginary_wavenumber_cm⁻¹": 108}, "end": {"trapped_electrons": {"of_the_highest_filled_level": "In with 3 O has 23% (and gains 0.87 e), In with 6 O has 9% (and gains 0.29 e)", "closest_of_those_metals": "In–In at 3.02 Å, against 3.74 in the perfect film"}, "metals_about_the_emptied_site": "In3"}, "end_over_the_start_eV": {"r²SCAN": 0.2, "HSE06": 0.15, "DD-PBE0": 0.14, "HISS": 0.05, "HSE06, relaxed": 0.16}, "barrier_eV": {"r²SCAN": 1.54, "HSE06": 1.72, "DD-PBE0": 1.79, "HISS": 2.03, "HSE06, relaxed": 1.71}, "barrier's_range_across_methods": {"eV": 0.49, "percent_of_their_mean": 28}, "zero-point_change_eV": -0.03, "rates": {"100 °C": {"prefactor_THz": 41.0, "log10_of_the_rate_per_second": {"DD-PBE0": -10.5}}, "250 °C": {"prefactor_THz": 39.0, "log10_of_the_rate_per_second": {"DD-PBE0": -3.6}}, "400 °C": {"prefactor_THz": 39.0, "log10_of_the_rate_per_second": {"DD-PBE0": 0.2}}}, "notes": ["At the saddle, in r²SCAN, HSE06, HISS and relaxed HSE06, the highest filled level lies over the conduction edge or within 0.3 eV of it, so in a larger cell the band may take its electrons."]}]}], "note_on_the_runs": "A run of rough relaxations has up to four, with the time of all and the steps of the longest.", "run_times": ["rough r²SCAN relaxations of a search, in our DFT code, 17 runs (173 atoms): 61 to 558 s each on 8 vCPUs (AMD EPYC).", "rough r²SCAN bands, with their saddles and descents, in our DFT code, 101 runs (173 atoms): 155 to 2,412 s each on 8 vCPUs (AMD EPYC, Intel Xeon).", "r²SCAN saddle search and single point, in our DFT code, 5 runs (173 atoms): 242 to 794 s each on 8 vCPUs (AMD EPYC, Intel Xeon).", "single points in HSE06, DD-PBE0, HISS, with the search for lower states, in our DFT code, 5 runs (173 atoms): 53 to 88 s each on one H100.", "HSE06 saddle search and single point, in our DFT code, 3 runs (173 atoms): 33 to 57 s each on one H100.", "r²SCAN relaxation and single point, in our DFT code, 4 runs (173 atoms): 193 to 702 s each on 8 vCPUs (AMD EPYC, Intel Xeon).", "HSE06 relaxation and single point, in our DFT code, 2 runs (173 atoms): 28 s each on one H100.", "the whole cell's rough r²SCAN force constants, by finite differences, in our DFT code, 4 runs (173 atoms): 199 to 235 s each on one H100.", "single points in HSE06, DD-PBE0, HISS, with the search for lower states, in our DFT code, 3 runs (173 atoms): 49 to 117 s each on one H200.", "HSE06 relaxation and single point, in our DFT code, 2 runs (173 atoms): 21 to 29 s each on one H200.", "HSE06 saddle search and single point, in our DFT code (173 atoms): 44 s on one H200.", "the whole cell's rough r²SCAN force constants, by finite differences, in our DFT code, 2 runs (173 atoms): 196 to 202 s each on one H200."]}